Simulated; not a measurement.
{"formula": "BaCaMgSb2", "space_group": "Cmc2_1", "property": "Seebeck coefficient against doping and temperature", "of": {"carriers": "electrons"}, "method": {"name": "Boltzmann equation at a constant relaxation time, on r²SCAN's bands with spin–orbit coupling and without rVV10", "program": "The DFT code and BoltzTraP2 26.3.1", "known_error": "In our tests on 18 doped crystals with gaps under 1 eV in r²SCAN, it missed 76 measured coefficients by 24 μV/K in the median, and nine in ten by under 100. Our checks add no k-points between the lines that a note describes, so a value can occasionally be off by several times what they show, above all where many bands cross near an edge, as in a supercell."}, "notes": ["Each mass is that of one parabolic band with as many electrons and the same conductivity or Seebeck coefficient. Those are of the electrons alone, and count the undoped crystal's own among them.", "The values without an axis are for grains of all orientations side by side.", "While one sign of carrier conducts, the coefficient depends on how the relaxation time changes with energy, and not on its length. The second set of values has scattering in proportion to the density of states, which in doped crystals missed measurements by more, nearly always falling short, and sometimes had the wrong sign.", "Doping only moves the Fermi level in the static crystal's bands, which is crude at 10²¹ per cm³. Phonon drag and polarons are left out, and whether the crystal can be so doped or so heated isn't calculated.", "The remaining notes are on the crystal's structure and ground state.", "Without spin–orbit coupling, a narrow gap in r²SCAN+rVV10 of a compound of Sb, Te, Hg or Tl can be too wide as well as too narrow."], "caution": "Some of these results are doubtful; see the notes after them.", "values": {"net_doping_per_cm3": [1e+18, 1e+19, 1e+20, 1e+21], "seebeck_coefficient_microvolt_per_K": {"300 K": [-383, -194, -59, null], "600 K": [-448, -280, -114, null], "900 K": [-171, -319, -164, -73]}, "seebeck_coefficient_with_scattering_by_density_of_states_microvolt_per_K": {"300 K": [-336, -152, -31, null], "600 K": [-393, -227, -63, null], "900 K": [-141, -255, -93, 16]}, "seebeck_coefficient_by_axis_microvolt_per_K": {"a": {"300 K": [-383, -194, -60, null], "600 K": [-466, -280, -114, null], "900 K": [-354, -331, -162, -66]}, "b": {"300 K": [-385, -196, -61, null], "600 K": [-441, -281, -113, null], "900 K": [-120, -310, -155, null]}, "c": {"300 K": [-382, -194, -57, null], "600 K": [-377, -278, -115, null], "900 K": [146, -275, -176, -103]}}, "conductivity_over_relaxation_time_1e18_per_ohm_m_s": {"300 K": [0.088, 0.86, 7.8, null], "600 K": [0.085, 0.81, 7.4, null], "900 K": [0.23, 0.77, 6.7, 39]}, "conductivity_over_relaxation_time_by_axis_1e18_per_ohm_m_s": {"a": {"300 K": [0.19, 1.9, 17, null], "600 K": [0.18, 1.7, 16, null], "900 K": [0.39, 1.6, 14, 81]}, "b": {"300 K": [0.033, 0.33, 3.0, null], "600 K": [0.033, 0.31, 2.9, null], "900 K": [0.097, 0.29, 2.5, null]}, "c": {"300 K": [0.042, 0.42, 3.7, null], "600 K": [0.043, 0.39, 3.5, null], "900 K": [0.21, 0.39, 3.3, 26]}}, "undoped_seebeck_coefficient_microvolt_per_K": {"300 K": -28, "600 K": -49, "900 K": -60}, "undoped_seebeck_coefficient_with_scattering_by_density_of_states_microvolt_per_K": {"300 K": 70, "600 K": -18, "900 K": -51}, "undoped_seebeck_coefficient_by_axis_microvolt_per_K": {"a": {"300 K": -643, "600 K": -393, "900 K": -304}, "b": {"300 K": 142, "600 K": 36, "900 K": -4}, "c": {"300 K": 605, "600 K": 341, "900 K": 245}}, "undoped_conductivity_over_relaxation_time_1e18_per_ohm_m_s": {"300 K": 7e-05, "600 K": 0.024, "900 K": 0.22}, "undoped_conductivity_over_relaxation_time_by_axis_1e18_per_ohm_m_s": {"a": {"300 K": 9.6e-05, "600 K": 0.034, "900 K": 0.32}, "b": {"300 K": 3.2e-05, "600 K": 0.011, "900 K": 0.093}, "c": {"300 K": 8.4e-05, "600 K": 0.028, "900 K": 0.24}}, "undoped_carriers_of_each_sign_per_cm3": {"300 K": 410000000000000.0, "600 K": 1.6e+17, "900 K": 1.6e+18}, "fermi_level_above_the_conduction_band_bottom_eV": {"300 K": [-0.05, 0.02, 0.17, null], "600 K": [-0.15, -0.03, 0.15, null], "900 K": [-0.23, -0.1, 0.12, 0.48]}, "conductivity_mass_in_electron_masses": {"300 K": [0.32, 0.33, 0.36, null], "600 K": [0.34, 0.35, 0.38, null], "900 K": [0.38, 0.38, 0.42, 0.72]}, "seebeck_mass_in_electron_masses": {"300 K": [0.42, 0.42, 0.44, null], "600 K": [0.43, 0.43, 0.46, null], "900 K": [0.46, 0.47, 0.5, 0.84]}, "highest_power_factor_over_relaxation_time_1e10_W_per_m_K2_s": {"300 K": 3.6, "600 K": 10, "900 K": 21}, "doping_at_that_power_factor_per_cm3": {"300 K": 2e+19, "600 K": 7e+20, "900 K": 8e+20}, "seebeck_coefficient_at_that_power_factor_microvolt_per_K": {"300 K": -137, "600 K": -56, "900 K": -79}, "with_a_coefficient_of_at_least_100_microvolt_per_K": {"highest_power_factor_over_relaxation_time_1e10_W_per_m_K2_s": {"600 K": 9.7, "900 K": 20}, "doping_at_that_power_factor_per_cm3": {"600 K": 7e+19, "900 K": 4e+20}, "seebeck_coefficient_at_that_power_factor_microvolt_per_K": {"600 K": -134, "900 K": -101}}, "gap_of_these_bands_eV": 0.5}, "structure": {"cell": {"a": 4.768, "b": 18.712, "c": 7.408}, "sites": [["Ba", "4a", 0, 0.1978, 0], ["Ca", "4a", 0, 0.0208, 0.2875], ["Mg", "4a", 0, 0.4068, 0.117], ["Sb", "4a", 0, 0.1643, 0.5167], ["Sb", "4a", 0, 0.4425, 0.5036]], "relaxed_in": "r²SCAN+rVV10", "starting_structure": "a guess, made by putting other elements into another crystal's structure, and relaxing or resizing it with learned potentials"}, "ground_state": {"method": "r²SCAN+rVV10", "program": "dft", "energy_above_hull_meV_per_atom": 0, "magnetic_order": "none"}, "notes_on_the_results": {"notes": ["The undoped crystal's own electrons and holes change the coefficient by 10 μV/K or more up to 10¹⁸ per cm³ at 600 K and up to 10¹⁹ at 900 K, and the second set's often at heavier doping and lower temperature too. Those values hang on the gap, and on giving electrons and holes the same relaxation time. r²SCAN usually makes a gap too narrow. HSE06 gives these bands a gap of 0.63 eV.", "The bands have a gap of 0.50 eV, against a gap of 0.60 eV without spin–orbit coupling.", "Within 0.3 eV of their bottom, the conduction bands have minima at the zone-boundary point k = (0, 1, 0) (one valley). Here k is in the reciprocal axes of the conventional cell. Valleys with a barrier of under 15 meV between them count as one. Where two bands cross, the interpolation can make the crossing look like a valley.", "The sums count the calculated bands' states within 1.2 eV of the band edges, with BoltzTraP2's limit on the Fermi function's argument (fd._FD_XMAX) set to 60. For the second set, our script finds the mean squared velocity at each energy in bins of 0.005 meV, on up to eight randomly shifted k-meshes.", "BoltzTraP2 interpolated the bands from 243 k-points that symmetry leaves distinct, and misses further points near the edges by about 1 meV. The crystal's lattice planes lie up to 9.4 Å apart, so each k-point near a band edge was put on a line of 16 across the zone, at right angles to those planes. As a check, the sums were repeated with lines of half as many, and with a Fourier series that is smoother from one line to the next, each time with other random shifts. That changes the given tables of Seebeck coefficients and conductivities by 3% or less, with a coefficient's size taken as at least 86 μV/K and at most 500. Any that it changes by over 5%, or doesn't give, is null, as is an axis's coefficient wherever its conductivity is. So is any mass or power factor that rests on one, or itself changes by over 10%, or whose best doping isn't settled.", "The undoped values hang on the gap, and the coefficient above all on the assumption that electrons and holes have the same relaxation time. At 300 K the two sets disagree even in its sign, so the bands alone don't settle it. At 300 K they hold only for a perfect crystal, since a real one's defects can outnumber so few carriers.", "A Seebeck coefficient is also null where the Fermi level would lie over 0.5 eV beyond the gap, which wasn't calculated.", "The highest power factor is sought among the dopings of 10¹⁷ to 10²¹ per cm³ that give the coefficient the carriers' own sign, and leave the Fermi level within 0.5 eV of the gap. At 600 and 900 K its coefficient is under 100 μV/K in size, so the carriers' own conduction of heat would leave a poor thermoelectric."]}, "run_times": {"this_property": ["r²SCAN single point, 2 runs (10 atoms): 17 s (36 k-points) and 23 s (144 k-points) on 4 vCPUs (AMD EPYC).", "r²SCAN single point with band energies (10 atoms, 80 k-points, bands at 102 k-points): 20 s on 16 vCPUs (AMD EPYC).", "r²SCAN single point with band energies, 2 runs (10 atoms, 80 k-points): 24 s (bands at 7 k-points) and 28 s (bands at 18 k-points) on 4 vCPUs (AMD EPYC).", "r²SCAN+SOC single point with band energies, 3 runs (10 atoms, 60 k-points): from 35 s (bands at 34 k-points) to 64 s (bands at 74 k-points) on 16 vCPUs (AMD EPYC), summing to 2.3 min.", "r²SCAN+SOC single point with band energies (10 atoms, 60 k-points, bands at 119 k-points): 5.3 min on 16 vCPUs (Intel Xeon).", "BoltzTraP2, band interpolation and Boltzmann transport, 3 runs (10 atoms, 14 bands): from 11 s (243 irreducible k-points) to 13 s (181 irreducible k-points) on 4 vCPUs (AMD EPYC), summing to 35 s.", "BoltzTraP2, band interpolation and search for valleys (10 atoms, 14 bands, 130 irreducible k-points): 3 s on 4 vCPUs (Intel Xeon).", "Together these used 2.3 vCPU-hours."]}}